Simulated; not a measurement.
{"material": "P-3m1 Ag₂BaS₂(0001) on Pnma ThSe₂(001)", "family": "junctions of semiconductors and insulators", "design": {"substrate": "ThSe2", "film": "Ag2BaS2", "fit": 1}, "method": "One abrupt interface between two stoichiometric slabs in vacuum, at 0 K, with the film strained to the substrate. Indices are on the axes of each space group's standard setting. Each crystal was relaxed beforehand in r²SCAN+rVV10 in VASP. The learned potential PET-MAD ranked its faces and endings, and with D3 chose the arrangement, and but for magnetic metals and some other magnets set the film's thinning and inner displacements and each slab's far face, which DFT holds as they are. r²SCAN+rVV10 in our DFT code (PAW, 480 eV, dipole correction) relaxed up to 6 Å on each side of the interface, and the same atoms of each slab alone, for up to three pairs of endings. The values are those of the pair with the highest work of separation less the cost of its two cuts, which is the potential's less what the bare slabs gain in DFT. Band edges are those of the unstrained bulk crystals in HSE06, plus any spin–orbit shift from r²SCAN in VASP, lined up by the atoms' potentials in each slab's middle, and followed to the interface along any field there.", "check_against_measurements": {"summary": "The valence offsets were compared with published measurements on 103 pairs, whatever face was measured, and the conduction offsets on 40, many of them derived from measured gaps. They were 0.91 and 0.93 eV off (root mean square). Half of the valence offsets were within 0.38 eV, but 19 missed by over 1 eV, and the worst by 3.9 eV. Sorted afterwards, those with a face that is said to be made neutral by a partly filled plane, or with a warning of a field, did no better than predicting no change, and those with a gap of over 6 eV were about 1.2 eV off. The work and the dipole are unchecked. About a fifth of the library was added after this comparison: most of its magnets, ordered alloys and semimetals, every crystal of over 24 atoms, and those with Pr, Nd or a noble gas.", "properties": {"valence offset": {"bar": "missed, with a mean error in a change of 0.92 eV, against a bar of 0.35 and 1.76 for predicting no change", "least_change_taken_as_resolved": "0.95 eV"}, "conduction offset": {"bar": "missed, with a mean error in a change of 0.70 eV, against a bar of 0.35 and 1.42 for predicting no change", "least_change_taken_as_resolved": "0.95 eV"}}}, "warnings": ["Nothing tests how far the two crystals would react in time, or whether this interface could be grown. Other faces, endings or oxygen contents can give very different values."], "substrate": {"formula": "ThSe2", "space_group": "Pnma", "lattice_lengths_A": [7.611, 4.432, 9.085], "face": "(001)", "cells_in_the_ending": 1, "outer_planes_before_relaxing": "Se, Th at 0.4 Å, Se at 0.9 Å, Se at 2.1 Å", "on_the_relaxed_bare_face": "each element's outermost atom lies at a depth of 0.0 Å for Se and 0.9 Å for Th", "hse06_gap_eV": 1.05, "r2scan_rvv10_gap_without_spin_orbit_coupling_eV": 0.93, "spin_orbit_coupling_included": true, "bare_ionisation_energy_eV": 4.99, "bare_electron_affinity_eV": 3.94}, "film": {"formula": "Ag2BaS2", "space_group": "P-3m1", "lattice_lengths_A": [4.353, 4.353, 7.203], "face": "(0001)", "cells_in_the_ending": 1, "outer_planes_before_relaxing": "Ag, S at 0.9 Å, Ba at 2.7 Å", "on_the_relaxed_bare_face": "each element's outermost atom lies at a depth of 0.0 Å for Ag, 0.4 Å for S and 2.4 Å for Ba", "note": "The lattice lengths are the unstrained crystal's, and the bare levels the strained film's.", "hse06_gap_eV": 1.99, "r2scan_rvv10_gap_without_spin_orbit_coupling_eV": 1.36, "spin_orbit_coupling_included": true, "bare_ionisation_energy_eV": 5.63, "bare_electron_affinity_eV": 3.65}, "fit": "2 cells of Ag₂BaS₂(0001) on 1 of ThSe₂(001), with [11-20] along [010], in 33.7 Å² and 70 atoms; the film is strained by +1.8% and +0.9% in the plane and −1.1% along its normal", "values": {"valence_offset_eV": -0.88, "conduction_offset_eV": 0.06, "work_of_separation_J_per_m2": 1.03, "shortest_distance_across_A": 2.77, "interface_dipole_eV": -0.24, "alignment": "between types I and II, as the two conduction edges are nearly level"}, "standard_errors": {}, "definitions": {"valence_offset_eV": "The film's valence edge less the substrate's.", "conduction_offset_eV": "The film's conduction edge less the substrate's.", "work_of_separation_J_per_m2": "The energy to part the interface into two relaxed slabs, with the film still strained.", "shortest_distance_across_A": "The shortest distance between an atom of the substrate and one of the film.", "interface_dipole_eV": "How far joining raises the film's levels against the substrate's, from where a common vacuum level puts them."}, "search": ["the learned potential PET-MAD, with D3's dispersion, relaxed 32 placings, and has a work of separation of 1.21 J/m² for this one", "ThSe₂ ends, before relaxing and in one cell of its face, in Se, Th at 0.4 Å, Se at 0.9 Å, Se at 2.1 Å", "Ag₂BaS₂ ends, before relaxing and in one cell of its face, in Ag, S at 0.9 Å, Ba at 2.7 Å"], "other_endings": [], "bonding": "shortest distance across 2.77 Å (Ag–Se, the film's atom first); contacts within 1.17 times their covalent radii and 0.7 Å of both atoms' shortest: Ag–Se 5.9 per nm² at 2.77–2.82 Å, S–Th 3.0 per nm² at 2.85 Å, Ag–Th 3.0 per nm² at 3.52 Å", "structure": {"cell_A": [[4.432, 0.0, 0.0], [0.0, 7.611, 0.0], [0.0, 0.0, 64.0]], "symbols": "Se Th Se Se Th Se Se Th Se Se Th Se Se Th Se Se Th Se Se Th Se Se Th Se Se Th Se Se Th Se Ag S Ba S Ag Ag S Ba S Ag Ag S Ba S Ag Ag S Ba S Ag Ag S Ba S Ag Ag S Ba S Ag Ag S Ba S Ag Ag S Ba S Ag", "substrate_atoms": 30, "positions_from_the_learned_potential_A": [[3.33, 3.44, 7.17], [1.11, 1.97, 8.22], [1.11, 6.5, 8.19], [3.33, 1.01, 9.81], [3.33, 5.76, 10.05], [1.11, 3.66, 10.58], [1.11, 7.39, 12.14], [3.32, 1.92, 12.54], [3.32, 4.87, 13.0], [1.11, 2.74, 14.28], [1.11, 5.69, 14.74], [3.32, 0.22, 15.13], [3.32, 4.02, 16.69], [1.11, 1.89, 17.08], [1.11, 6.54, 17.54], [3.32, 1.07, 18.82], [3.32, 5.72, 19.28], [1.11, 3.59, 19.67], [1.11, 7.39, 21.23], [3.32, 1.92, 21.62], [3.32, 4.87, 22.08], [1.11, 2.74, 23.36], [1.11, 5.69, 23.82], [3.32, 0.24, 24.21], [3.34, 3.99, 25.69], [1.15, 1.92, 26.22], [1.1, 6.64, 26.57], [3.37, 1.07, 28.15], [3.3, 5.69, 28.2], [1.1, 3.86, 28.67], [0.87, 2.17, 56.83], [3.09, 3.43, 56.38], [3.09, 0.89, 54.48], [0.87, 2.15, 52.66], [3.09, 3.41, 51.79], [0.87, 2.15, 50.02], [3.09, 3.42, 49.16], [3.09, 0.88, 47.34], [0.87, 2.14, 45.53], [3.09, 3.41, 44.67], [0.87, 2.15, 42.9], [3.09, 3.42, 42.04], [3.09, 0.88, 40.22], [0.87, 2.14, 38.41], [3.09, 3.41, 37.54], [0.87, 2.15, 35.78], [3.11, 3.48, 34.84], [3.08, 0.84, 33.26], [0.85, 2.06, 31.6], [3.1, 2.72, 30.34], [3.09, 5.97, 56.83], [0.87, 7.23, 56.38], [0.87, 4.69, 54.48], [3.09, 5.96, 52.66], [0.87, 7.22, 51.79], [3.09, 5.96, 50.02], [0.87, 7.22, 49.16], [0.87, 4.68, 47.34], [3.09, 5.95, 45.53], [0.87, 7.22, 44.67], [3.09, 5.96, 42.9], [0.87, 7.22, 42.04], [0.87, 4.68, 40.22], [3.09, 5.95, 38.41], [0.87, 7.22, 37.54], [3.09, 5.96, 35.78], [0.87, 7.15, 34.94], [0.9, 4.73, 32.9], [3.15, 6.16, 30.97], [0.97, 7.51, 30.29]], "relaxed_positions_A": [[3.33, 3.44, 7.17], [1.11, 1.97, 8.22], [1.11, 6.5, 8.19], [3.33, 1.01, 9.81], [3.33, 5.76, 10.05], [1.11, 3.66, 10.58], [1.11, 7.39, 12.14], [3.32, 1.92, 12.54], [3.32, 4.87, 13.0], [1.11, 2.74, 14.28], [1.11, 5.69, 14.74], [3.32, 0.22, 15.13], [3.32, 4.02, 16.69], [1.11, 1.89, 17.08], [1.11, 6.54, 17.54], [3.32, 1.07, 18.82], [3.32, 5.72, 19.28], [1.11, 3.59, 19.67], [1.11, 7.39, 21.23], [3.32, 1.92, 21.62], [3.32, 4.87, 22.08], [1.11, 2.74, 23.36], [1.11, 5.69, 23.82], [3.33, 0.23, 24.22], [3.35, 3.98, 25.7], [1.15, 1.91, 26.23], [1.12, 6.64, 26.57], [3.38, 1.05, 28.14], [3.32, 5.67, 28.18], [1.12, 3.85, 28.66], [0.85, 2.18, 56.84], [3.06, 3.44, 56.39], [3.06, 0.9, 54.49], [0.85, 2.16, 52.67], [3.06, 3.43, 51.8], [0.85, 2.16, 50.03], [3.06, 3.43, 49.17], [3.06, 0.89, 47.36], [0.84, 2.16, 45.54], [3.06, 3.43, 44.68], [0.85, 2.16, 42.91], [3.06, 3.43, 42.05], [3.06, 0.89, 40.23], [0.84, 2.16, 38.42], [3.06, 3.43, 37.56], [0.85, 2.16, 35.79], [3.07, 3.47, 34.88], [3.05, 0.85, 33.27], [0.81, 2.07, 31.6], [3.04, 2.68, 30.36], [3.06, 5.98, 56.84], [0.84, 7.25, 56.39], [0.85, 4.71, 54.49], [3.06, 5.97, 52.67], [0.85, 7.23, 51.8], [3.06, 5.97, 50.03], [0.85, 7.24, 49.17], [0.85, 4.7, 47.36], [3.06, 5.96, 45.54], [0.85, 7.23, 44.68], [3.06, 5.97, 42.91], [0.85, 7.24, 42.05], [0.85, 4.7, 40.23], [3.06, 5.96, 38.42], [0.85, 7.23, 37.56], [3.06, 5.97, 35.79], [0.84, 7.17, 34.97], [0.87, 4.73, 32.95], [3.12, 6.14, 30.98], [0.93, 7.48, 30.41]], "largest_force_eV_per_A": 0.027}, "run_times": ["structure search with the learned potential PET-MAD and D3 (70 atoms): 142 s on 16 vCPUs (AMD EPYC).", "r²SCAN+rVV10 potentials and edges of a bulk crystal in our DFT code, 2 runs (5 to 12 atoms): 6 to 7 s each on 16 vCPUs (AMD EPYC).", "HSE06 band edges of a bulk crystal in our DFT code, 2 runs (5 to 12 atoms): 7 to 12 s each on 16 vCPUs (AMD EPYC).", "r²SCAN+rVV10 relaxation of a slab in our DFT code, 3 runs (30 to 70 atoms): 45 to 180 s each on 16 vCPUs (Intel Xeon).", "r²SCAN+rVV10 single point of a slab in our DFT code, 3 runs (30 to 70 atoms): 64 to 190 s each on 16 vCPUs (Intel Xeon)."]}